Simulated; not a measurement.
{"series": "Wet etching by H₂O₂ with NH₃, as an oxidant, with 3 further water molecules: Ge–H, with H or GeH₃ on the centre", "what_changes": "the number of GeH₃ groups on the centre", "about": "These values are gathered from the members' own records, and the series may have further members that aren't given here. A pair of members is compared in the methods that have both. The methods disagree on it if two put it in opposite orders, each by more than any stated margin, and it's otherwise too close to tell if one is within that margin. Signs are counted likewise. A percentage is null where the mean size is within the margin. Agreement between methods doesn't show that they're right.", "quantities": [{"quantity": "the free-energy barrier at 25 °C, in kJ/mol, as the largest rise from the separate reactants, their complex or an intermediate", "methods_and_checks": ["Each cluster is a free molecule, whose name gives the bond that breaks after a dash, or as atoms 1 and 2 of its SMILES, and one step's rate isn't a film's etch rate. The functionals' values are def2-TZVPD single points by PySCF 2.15.1, in SMD water unless another continuum is named, on B3LYP-D4's structures, which a learned potential proposed, and with B3LYP-D4's vibrations. Any CCSD(T) is Psi4 1.11's DLPNO, with MP2's correction to the basis limit and ωB97M-V's solvation. The separate reactants are the cluster alone, and the etchant with its waters, each at 1 mol/L but for water, which is pure. Every method's barrier is along the path whose top is the lowest found by ωB97M-V, though it may start from a minimum beside that path, and every method's highest free energy is on that same path, which needn't be the lowest by the other methods. These calculations missed their check against measurements. ωB97M-V's barriers are 13 kJ/mol (17%) off on average for molecules in water, and order 49 of 53 clearly different pairs rightly, but its differences are about as far off as the measured ones are large. Against films' etch rates it's 27 kJ/mol (30%) off for Si, Ge and their compounds, and 44 (54%) too low for metals' oxides. It orders only 24 of 35 clear pairs of films rightly, and wrongly makes nitride faster than silica in dilute HF, and Ge slower than Si in H₂O₂.", "In our oxidations by peroxides, ωB97M-V is on average 14 kJ/mol (about 12% of the barrier) above CCSD(T) at 100 highest saddles whose O–O is over 1.7 Å, by up to 49, but on average level with it at 292 shorter ones. So a barrier with a long O–O is probably too high, and its choice between two mechanisms with unlike O–O lengths is unreliable.", "The products' complex is the lowest oxidised form that was found, which may lie further steps beyond the last saddle.", "The etchant's parts start together, and the cost of bringing them together from a dilute bath is left out."], "members": [{"member": "GeH₃–H", "note": "Oxidation in one step. Its zero leaves out the coming together of NH₃ and H₂O₂ from a dilute bath, whose free energy is +3 kJ/mol by ωB97M-V at 1 mol/L, from three waters round each. Its record lists a doubt.", "ωB97M-V": 164.0, "PBE0-D3(BJ)": 134.3, "r²SCAN-D4": 97.8, "LC-ωPBE-D3(BJ)": 186.3, "CCSD(T)": 141.8, "ωB97M-V in C-PCM": 179.1}, {"member": "GeH₂(GeH₃)–H", "note": "Oxidation in one step. Its zero leaves out the coming together of NH₃ and H₂O₂ from a dilute bath, whose free energy is +3 kJ/mol by ωB97M-V at 1 mol/L, from three waters round each. Its record lists a doubt.", "ωB97M-V": 160.1, "PBE0-D3(BJ)": 131.4, "r²SCAN-D4": 96.2, "LC-ωPBE-D3(BJ)": 181.0, "ωB97M-V in C-PCM": 179.0}, {"member": "GeH(GeH₃)₂–H", "note": "Oxidation in one step. Its zero leaves out the coming together of NH₃ and H₂O₂ from a dilute bath, whose free energy is +3 kJ/mol by ωB97M-V at 1 mol/L, from three waters round each. Its record lists a doubt.", "ωB97M-V": 154.7, "PBE0-D3(BJ)": 125.7, "r²SCAN-D4": 91.6, "LC-ωPBE-D3(BJ)": 174.7, "ωB97M-V in C-PCM": 177.1}, {"member": "Ge(GeH₃)₃–H", "note": "Oxidation in one step. Its zero leaves out the coming together of NH₃ and H₂O₂ from a dilute bath, whose free energy is +3 kJ/mol by ωB97M-V at 1 mol/L, from three waters round each.", "ωB97M-V": 146.7, "PBE0-D3(BJ)": 120.0, "r²SCAN-D4": 86.4, "LC-ωPBE-D3(BJ)": 165.1, "ωB97M-V in C-PCM": 170.7}], "agreement": {"margin": 4.0, "all methods": {"on_each_member's_sign": {"agree": 4, "disagree": 0}, "on_each_pair's_order": {"agree": 3, "disagree": 0, "too_close_to_tell": 3}}, "PBE0-D3(BJ) against ωB97M-V": {"on_each_member's_sign": {"agree": 4, "disagree": 0}, "on_each_pair's_order": {"agree": 5, "disagree": 0, "too_close_to_tell": 1}, "mean_difference": -28.5, "mean_absolute_difference_as_percent_of_the_mean_size": 18.2, "mean_absolute_difference_in_changes_between_members_as_percent_of_their_mean_size": 16.2}, "r²SCAN-D4 against ωB97M-V": {"on_each_member's_sign": {"agree": 4, "disagree": 0}, "on_each_pair's_order": {"agree": 5, "disagree": 0, "too_close_to_tell": 1}, "mean_difference": -63.4, "mean_absolute_difference_as_percent_of_the_mean_size": 40.5, "mean_absolute_difference_in_changes_between_members_as_percent_of_their_mean_size": 32.3}, "LC-ωPBE-D3(BJ) against ωB97M-V": {"on_each_member's_sign": {"agree": 4, "disagree": 0}, "on_each_pair's_order": {"agree": 5, "disagree": 0, "too_close_to_tell": 1}, "mean_difference": 20.4, "mean_absolute_difference_as_percent_of_the_mean_size": 13.0, "mean_absolute_difference_in_changes_between_members_as_percent_of_their_mean_size": 22.0}, "ωB97M-V in C-PCM against ωB97M-V": {"on_each_member's_sign": {"agree": 4, "disagree": 0}, "on_each_pair's_order": {"agree": 3, "disagree": 0, "too_close_to_tell": 3}, "mean_difference": 20.1, "mean_absolute_difference_as_percent_of_the_mean_size": 12.9, "mean_absolute_difference_in_changes_between_members_as_percent_of_their_mean_size": 52.7}}}, {"quantity": "the path's highest free energy above the separate reactants at 25 °C, in kJ/mol", "methods_and_checks": ["Each cluster is a free molecule, whose name gives the bond that breaks after a dash, or as atoms 1 and 2 of its SMILES, and one step's rate isn't a film's etch rate. The functionals' values are def2-TZVPD single points by PySCF 2.15.1, in SMD water unless another continuum is named, on B3LYP-D4's structures, which a learned potential proposed, and with B3LYP-D4's vibrations. Any CCSD(T) is Psi4 1.11's DLPNO, with MP2's correction to the basis limit and ωB97M-V's solvation. The separate reactants are the cluster alone, and the etchant with its waters, each at 1 mol/L but for water, which is pure. Every method's barrier is along the path whose top is the lowest found by ωB97M-V, though it may start from a minimum beside that path, and every method's highest free energy is on that same path, which needn't be the lowest by the other methods. These calculations missed their check against measurements. ωB97M-V's barriers are 13 kJ/mol (17%) off on average for molecules in water, and order 49 of 53 clearly different pairs rightly, but its differences are about as far off as the measured ones are large. Against films' etch rates it's 27 kJ/mol (30%) off for Si, Ge and their compounds, and 44 (54%) too low for metals' oxides. It orders only 24 of 35 clear pairs of films rightly, and wrongly makes nitride faster than silica in dilute HF, and Ge slower than Si in H₂O₂.", "In our oxidations by peroxides, ωB97M-V is on average 14 kJ/mol (about 12% of the barrier) above CCSD(T) at 100 highest saddles whose O–O is over 1.7 Å, by up to 49, but on average level with it at 292 shorter ones. So a barrier with a long O–O is probably too high, and its choice between two mechanisms with unlike O–O lengths is unreliable.", "The products' complex is the lowest oxidised form that was found, which may lie further steps beyond the last saddle.", "The etchant's parts start together, and the cost of bringing them together from a dilute bath is left out."], "members": [{"member": "GeH₃–H", "ωB97M-V": 164.0, "PBE0-D3(BJ)": 134.3, "r²SCAN-D4": 97.8, "LC-ωPBE-D3(BJ)": 186.3, "CCSD(T)": 141.8, "ωB97M-V in C-PCM": 179.1}, {"member": "GeH₂(GeH₃)–H", "ωB97M-V": 160.1, "PBE0-D3(BJ)": 131.4, "r²SCAN-D4": 96.2, "LC-ωPBE-D3(BJ)": 181.0, "ωB97M-V in C-PCM": 179.0}, {"member": "GeH(GeH₃)₂–H", "ωB97M-V": 154.7, "PBE0-D3(BJ)": 125.7, "r²SCAN-D4": 91.6, "LC-ωPBE-D3(BJ)": 174.7, "ωB97M-V in C-PCM": 177.1}, {"member": "Ge(GeH₃)₃–H", "ωB97M-V": 146.7, "PBE0-D3(BJ)": 120.0, "r²SCAN-D4": 86.4, "LC-ωPBE-D3(BJ)": 165.1, "ωB97M-V in C-PCM": 170.7}], "agreement": {"margin": 4.0, "all methods": {"on_each_member's_sign": {"agree": 4, "disagree": 0}, "on_each_pair's_order": {"agree": 3, "disagree": 0, "too_close_to_tell": 3}}, "PBE0-D3(BJ) against ωB97M-V": {"on_each_member's_sign": {"agree": 4, "disagree": 0}, "on_each_pair's_order": {"agree": 5, "disagree": 0, "too_close_to_tell": 1}, "mean_difference": -28.5, "mean_absolute_difference_as_percent_of_the_mean_size": 18.2, "mean_absolute_difference_in_changes_between_members_as_percent_of_their_mean_size": 16.2}, "r²SCAN-D4 against ωB97M-V": {"on_each_member's_sign": {"agree": 4, "disagree": 0}, "on_each_pair's_order": {"agree": 5, "disagree": 0, "too_close_to_tell": 1}, "mean_difference": -63.4, "mean_absolute_difference_as_percent_of_the_mean_size": 40.5, "mean_absolute_difference_in_changes_between_members_as_percent_of_their_mean_size": 32.3}, "LC-ωPBE-D3(BJ) against ωB97M-V": {"on_each_member's_sign": {"agree": 4, "disagree": 0}, "on_each_pair's_order": {"agree": 5, "disagree": 0, "too_close_to_tell": 1}, "mean_difference": 20.4, "mean_absolute_difference_as_percent_of_the_mean_size": 13.0, "mean_absolute_difference_in_changes_between_members_as_percent_of_their_mean_size": 22.0}, "ωB97M-V in C-PCM against ωB97M-V": {"on_each_member's_sign": {"agree": 4, "disagree": 0}, "on_each_pair's_order": {"agree": 3, "disagree": 0, "too_close_to_tell": 3}, "mean_difference": 20.1, "mean_absolute_difference_as_percent_of_the_mean_size": 12.9, "mean_absolute_difference_in_changes_between_members_as_percent_of_their_mean_size": 52.7}}}]}